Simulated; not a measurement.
{"material": "C2/m CuAl(10-1) on Pnma TcP₃(100)", "family": "metals on semiconductors and insulators", "design": {"substrate": "TcP3", "film": "CuAl", "fit": 1}, "method": "One abrupt interface between two stoichiometric slabs in vacuum, at 0 K, with the film strained to the substrate. Indices are on the axes of each space group's standard setting. Each crystal was relaxed beforehand in r²SCAN+rVV10 in VASP. The learned potential PET-MAD ranked its faces and endings, and with D3 chose the arrangement, and but for magnetic metals and some other magnets set the film's thinning and inner displacements and each slab's far face, which DFT holds as they are. r²SCAN+rVV10 in our DFT code (PAW, 480 eV, dipole correction) relaxed up to 6 Å on each side of the interface, and the same atoms of each slab alone, for up to three pairs of endings. The values are those of the pair with the highest work of separation less the cost of its two cuts, which is the potential's less what the bare slabs gain in DFT. Band edges are those of the unstrained bulk crystals in HSE06, plus any spin–orbit shift from r²SCAN in VASP, lined up by the atoms' potentials in each slab's middle, and followed to the interface along any field there.", "check_against_measurements": {"summary": "The barriers were compared with published measurements on 249 pairs, whatever face was measured and with a pair's two barriers related by its measured gap, and were 0.45 eV off for electrons and 0.53 for holes (root mean square), with the largest misses on wide gaps. Their differences between two substrates under one metal beat predicting none, though for electrons only narrowly without the gaps of over 5 eV, but those between two metals on one substrate didn't: they were 0.44 eV off against 0.38, though 70% of those measured at 0.2 eV or more had the right sign. The works were compared with those of 62 pairs, mostly from liquid drops on ceramics or glass and then raised by 28% (the median by which the solid metals' calculated surface energies exceed their liquids' measured surface tensions), and were 0.76 J/m² too high on average, most of all on nitrides, SiC and diamond, and their differences were worse than predicting none (1.04 against 0.54 J/m²). The dipole is unchecked. Where two metals' barriers were calculated to differ by 0.65 eV or more, the measured difference was typically a third of that, so a ranking of metals is the calculation's, and may not hold in real contacts. The 25 electron barriers that were calculated at 0.6 eV or less, with 1.5 eV or more for holes, were 0.5 eV too low on average. About a fifth of the library was added after this comparison: most of its magnets, ordered alloys and semimetals, every crystal of over 24 atoms, and those with Pr, Nd or a noble gas. Eleven electron barriers with those metals, seven of them Cr's, were then 0.77 eV off, or 0.43 without Cr on BN, which was 2.2 eV too low. Three more were stopped unfinished.", "properties": {"electron barrier": {"bar": "missed, with an error in a change of substrate of 0.63 eV, against a bar of 0.40 and 1.31 for predicting no change", "least_change_taken_as_resolved": "0.65 eV"}, "hole barrier": {"bar": "missed, with an error in a change of substrate of 0.80 eV, against a bar of 0.40 and 1.71 for predicting no change", "least_change_taken_as_resolved": "0.8 eV"}}, "failed": {"a barrier's change between two metals on one substrate": "an error of 0.44 eV, against a bar of 0.40 and 0.38 for predicting no change", "work of separation": "an error in a change of 1.04 J/m², against a bar of 0.45 and 0.54 for predicting no change"}}, "known_limit": "Against measurements of liquid metals on crystals with a gap, this method's works of separation did worse than predicting no change. They are those of ideal, clean faces, and can be many times the measured ones, above all on diamond, SiC and nitrides.", "warnings": ["Nothing tests how far the two crystals would react in time, or whether this interface could be grown. Other faces, endings or oxygen contents can give very different values."], "caution": "Some of these results are doubtful; see the notes after them.", "substrate": {"formula": "TcP3", "space_group": "Pnma", "lattice_lengths_A": [15.343, 3.106, 5.129], "face": "(100)", "cells_in_the_ending": 1, "outer_planes_before_relaxing": "P, Tc at 0.9 Å, P at 1.4 Å, P at 3.0 Å", "on_the_relaxed_bare_face": "each element's outermost atom lies at a depth of 0.0 Å for P and 1.0 Å for Tc", "hse06_gap_eV": 0.95, "r2scan_rvv10_gap_without_spin_orbit_coupling_eV": 0.52, "spin_orbit_coupling_included": true, "bare_ionisation_energy_eV": 5.55, "bare_electron_affinity_eV": 4.6}, "film": {"formula": "CuAl", "space_group": "C2/m", "lattice_lengths_A": [11.932, 4.062, 6.834], "face": "(10-1)", "cells_in_the_ending": 1, "outer_planes_before_relaxing": "Al, CuAl at 0.9 Å, Al at 1.3 Å, Cu₃Al at 2.1 Å", "on_the_relaxed_bare_face": "each element's outermost atom lies at a depth of 0.0 Å for Al and 0.9 Å for Cu", "note": "The lattice lengths are the unstrained crystal's, and the bare levels the strained film's.", "bare_work_function_eV": 4.34}, "fit": "2 cells of CuAl(10-1) on 5 of TcP₃(100), with [010] along [02-1], in 79.6 Å² and 200 atoms; the film is strained by +1.1% and −1.0% in the plane and +0.1% along its normal", "values": {"electron_barrier_eV": 0.3, "hole_barrier_eV": 0.65, "work_of_separation_J_per_m2": 1.98, "shortest_distance_across_A": 2.3, "interface_dipole_eV": -0.56}, "standard_errors": {"work_of_separation_J_per_m2": 0.02, "electron_barrier_eV": 0.03, "hole_barrier_eV": 0.03, "interface_dipole_eV": 0.05, "shortest_distance_across_A": 0.01}, "definitions": {"electron_barrier_eV": "The substrate's conduction edge less the Fermi level.", "hole_barrier_eV": "The Fermi level less the substrate's valence edge.", "work_of_separation_J_per_m2": "The energy to part the interface into two relaxed slabs, with the film still strained.", "shortest_distance_across_A": "The shortest distance between an atom of the substrate and one of the film.", "interface_dipole_eV": "How far joining raises the film's levels against the substrate's, from where a common vacuum level puts them.", "standard_errors": "Rough allowances for tied endings, a field in a slab, charge in r²SCAN's bands or a semimetal's gap on the k-mesh. They aren't statistical, and leave out the method's own error."}, "search": ["the learned potential PET-MAD, with D3's dispersion, relaxed 48 placings of 3 pairs of endings, and has a work of separation of 2.48 J/m² for this one", "TcP₃ ends, before relaxing and in one cell of its face, in P, Tc at 0.9 Å, P at 1.4 Å, P at 3.0 Å", "CuAl ends, before relaxing and in one cell of its face, in Al, CuAl at 0.9 Å, Al at 1.3 Å, Cu₃Al at 2.1 Å"], "other_endings": ["in the same DFT with CuAl ending in CuAl, Al at 0.5 Å, Cu₃Al at 1.3 Å, Al at 2.1 Å, which ranks 0.00 J/m² behind: electron barrier 0.37 eV, hole barrier 0.58 eV, dipole −0.46 eV and work of separation 1.94 J/m², with a bare work function of 4.52 eV for CuAl and Cu–P nearest across (its joined cell's furthest atom, of Al, moved 1.01 Å)", "in the same DFT with CuAl ending in Cu, Al at 0.3 Å, Cu₃Al at 1.1 Å, Al at 1.9 Å, which ranks 0.09 J/m² behind: electron barrier 0.37 eV, hole barrier 0.58 eV, dipole −0.60 eV and work of separation 1.89 J/m², with a bare work function of 4.36 eV for CuAl and Cu–P nearest across (its joined cell's furthest atom, of Al, moved 0.86 Å)", "another pair of endings ties with the first, in this ranking or in the potential's alone, so its values could have come first"], "bonding": "shortest distance across 2.30 Å (Cu–P, the film's atom first); contacts within 1.17 times their covalent radii and 0.7 Å of both atoms' shortest: Cu–P 3.8 per nm² at 2.30–2.72 Å, Al–P 7.5 per nm² at 2.38–2.62 Å, Al–Tc 7.5 per nm² at 2.46–2.97 Å, Cu–Tc 2.5 per nm² at 2.95–2.97 Å", "structure": {"cell_A": [[-6.211, 5.129, 0.0], [-9.317, -5.129, 0.0], [0.0, 0.0, 50.4]], "symbols": "P Tc P P P P Tc P P Tc P P P P Tc P P Tc P P P P Tc P P Tc P P P P Tc P P Tc P P P P Tc P P Tc P P P P Tc P P Tc P P P P Tc P P Tc P P P P Tc P P Tc P P P P Tc P P Tc P P P P Tc P P Tc P P P P Tc P P Tc P P P P Tc P P Tc P P P P Tc P P Tc P P P P Tc P P Tc P P P P Tc P Cu Al Cu Cu Al Cu Al Cu Al Al Cu Al Cu Cu Al Cu Al Cu Al Al Cu Al Cu Cu Al Cu Al Cu Al Al Cu Al Cu Cu Al Cu Al Cu Al Al Cu Al Cu Cu Al Cu Al Cu Al Al Cu Al Cu Cu Al Cu Al Cu Al Al Cu Al Cu Cu Al Cu Al Cu Al Al Cu Al Cu Cu Al Cu Al Cu Al Al", "substrate_atoms": 120, "positions_from_the_learned_potential_A": [[-10.11, 2.45, 7.44], [-11.66, 0.88, 8.34], [-3.89, -0.88, 8.65], [-11.65, 1.86, 10.33], [-3.88, -1.76, 10.7], [-11.65, 0.92, 12.33], [-3.88, -0.77, 12.82], [-5.43, -2.45, 13.68], [-10.09, 0.11, 15.01], [-11.65, 1.8, 15.88], [-3.88, -1.64, 16.37], [-11.65, 0.75, 17.99], [-3.88, -0.75, 18.37], [-11.65, 1.64, 20.0], [-3.88, -1.8, 20.49], [-5.43, -0.11, 21.35], [-10.09, 2.45, 22.68], [-11.65, 0.77, 23.55], [-3.88, -0.91, 24.05], [-11.66, 1.82, 25.73], [-3.85, -1.81, 26.08], [-11.67, 0.88, 27.75], [-3.58, -0.81, 28.25], [-5.49, -2.31, 28.88], [-7.0, 2.45, 7.44], [-8.55, 0.88, 8.34], [-7.0, 4.25, 8.65], [-8.54, 1.86, 10.33], [-6.99, 3.37, 10.7], [-8.54, 0.92, 12.33], [-6.99, 4.36, 12.82], [-8.54, 2.68, 13.68], [-6.99, 0.11, 15.01], [-8.54, 1.8, 15.88], [-6.99, 3.48, 16.37], [-8.54, 0.75, 17.99], [-6.99, 4.38, 18.37], [-8.54, 1.64, 20.0], [-6.99, 3.33, 20.49], [-2.33, -0.11, 21.35], [-6.99, 2.45, 22.68], [-8.54, 0.77, 23.55], [-6.98, 4.2, 24.0], [-8.57, 1.79, 25.59], [-6.96, 3.22, 25.96], [-8.61, 0.84, 27.54], [-6.89, 4.22, 27.96], [-8.39, 2.52, 28.89], [-3.89, 2.45, 7.44], [-5.44, 0.88, 8.34], [-13.21, -0.88, 8.65], [-5.44, 1.86, 10.33], [-13.2, -1.76, 10.7], [-5.43, 0.92, 12.33], [-13.2, -0.77, 12.82], [-5.43, 2.68, 13.68], [-3.88, 0.11, 15.01], [-5.43, 1.8, 15.88], [-13.2, -1.64, 16.37], [-5.43, 0.75, 17.99], [-13.2, -0.75, 18.37], [-5.43, 1.64, 20.0], [-13.2, -1.8, 20.49], [-14.75, -0.11, 21.35], [-3.88, 2.45, 22.68], [-5.43, 0.77, 23.55], [-13.21, -0.93, 24.04], [-5.41, 1.68, 25.67], [-13.22, -1.85, 26.06], [-5.44, 0.64, 27.67], [-13.18, -0.86, 28.11], [-5.5, 2.53, 28.83], [-10.11, -2.68, 7.44], [-2.34, 0.88, 8.34], [-10.1, -0.88, 8.65], [-2.33, 1.86, 10.33], [-10.1, -1.76, 10.7], [-2.33, 0.92, 12.33], [-10.09, -0.77, 12.82], [-11.65, -2.45, 13.68], [-0.78, 0.11, 15.01], [-2.33, 1.8, 15.88], [-10.09, -1.64, 16.37], [-2.33, 0.75, 17.99], [-10.09, -0.75, 18.37], [-2.33, 1.64, 20.0], [-10.09, -1.8, 20.49], [-11.65, -0.11, 21.35], [-10.09, -2.68, 22.68], [-2.33, 0.77, 23.55], [-10.09, -0.91, 24.04], [-2.31, 1.82, 25.6], [-10.09, -1.8, 26.06], [-2.16, 0.86, 27.53], [-10.12, -0.83, 28.1], [-11.56, -2.53, 28.84], [-7.0, -2.68, 7.44], [-8.55, -4.25, 8.34], [-7.0, -0.88, 8.65], [-8.54, -3.27, 10.33], [-6.99, -1.76, 10.7], [-8.54, -4.21, 12.33], [-6.99, -0.77, 12.82], [-8.54, -2.45, 13.68], [-13.2, 0.11, 15.01], [-8.54, -3.33, 15.88], [-6.99, -1.64, 16.37], [-8.54, -4.38, 17.99], [-6.99, -0.75, 18.37], [-8.54, -3.48, 20.0], [-6.99, -1.8, 20.49], [-8.54, -0.11, 21.35], [-6.99, -2.68, 22.68], [-8.54, -4.36, 23.55], [-6.99, -0.92, 24.05], [-8.53, -3.34, 25.7], [-7.03, -1.8, 26.1], [-8.51, -4.31, 27.73], [-7.26, -0.85, 28.18], [-8.6, -2.52, 29.05], [-12.05, -1.65, 42.96], [-10.47, 0.3, 42.44], [-9.74, -2.0, 42.14], [-8.13, -0.01, 41.9], [-1.96, 1.24, 42.26], [-3.42, -0.59, 41.68], [-5.76, -0.29, 41.3], [-4.12, 1.75, 41.07], [-11.89, -1.45, 40.6], [-9.12, -1.23, 39.94], [-4.35, -1.74, 39.66], [-2.63, 0.39, 39.48], [-5.05, 0.6, 38.81], [-3.47, 2.56, 38.61], [-6.56, -1.28, 38.69], [-11.16, -0.56, 38.44], [-13.55, -0.32, 37.85], [-11.89, 1.74, 37.54], [-7.15, 1.21, 37.32], [-4.4, 1.38, 36.57], [-12.09, -1.72, 36.36], [-10.43, 0.34, 36.04], [-12.83, 0.59, 35.4], [-8.11, 0.01, 35.25], [-4.99, 3.87, 35.22], [-6.5, 2.01, 35.12], [-5.81, -0.33, 34.5], [-4.12, 1.75, 34.22], [-11.75, -1.32, 33.96], [-12.15, 1.33, 33.2], [-4.37, -1.78, 33.01], [-2.65, 0.35, 32.69], [-5.06, 0.56, 32.14], [-3.41, 2.64, 32.06], [-6.58, -1.27, 31.85], [-11.12, -0.57, 31.75], [-13.52, -0.39, 30.77], [-11.85, 1.73, 30.89], [-7.02, 1.09, 30.37], [-3.94, 1.25, 30.06], [-8.95, -4.22, 42.96], [-7.37, -2.27, 42.44], [-12.84, 0.57, 42.14], [-5.03, -2.58, 41.9], [-5.06, 3.8, 42.26], [-6.52, 1.97, 41.68], [-8.87, 2.28, 41.3], [-7.22, 4.32, 41.07], [-8.78, -4.01, 40.6], [-12.22, 1.33, 39.94], [-7.46, 0.82, 39.66], [-5.74, 2.95, 39.48], [-8.16, 3.16, 38.81], [-0.36, -0.01, 38.61], [-9.67, 1.29, 38.69], [-8.05, -3.13, 38.44], [-10.45, -2.89, 37.85], [-8.78, -0.83, 37.54], [-4.05, -1.35, 37.32], [-7.51, 3.94, 36.57], [-8.99, -4.28, 36.36], [-7.32, -2.22, 36.04], [-9.7, -1.97, 35.38], [-5.0, -2.56, 35.27], [-1.88, 1.31, 35.24], [-3.39, -0.57, 35.11], [-8.89, 2.22, 34.48], [-7.2, 4.34, 34.21], [-8.65, -3.85, 33.92], [-9.05, -1.16, 33.14], [-7.42, 0.88, 32.9], [-5.75, 2.92, 32.59], [-8.16, 3.17, 32.13], [-0.24, 0.05, 32.0], [-9.59, 1.26, 31.74], [-8.07, -3.17, 31.58], [-10.49, -2.88, 31.04], [-8.74, -0.81, 30.67], [-4.04, -1.41, 30.68], [-1.61, -0.4, 30.16]], "relaxed_positions_A": [[-10.11, 2.45, 7.44], [-11.66, 0.88, 8.34], [-3.89, -0.88, 8.65], [-11.65, 1.86, 10.33], [-3.88, -1.76, 10.7], [-11.65, 0.92, 12.33], [-3.88, -0.77, 12.82], [-5.43, -2.45, 13.68], [-10.09, 0.11, 15.01], [-11.65, 1.8, 15.88], [-3.88, -1.64, 16.37], [-11.65, 0.75, 17.99], [-3.88, -0.75, 18.37], [-11.65, 1.64, 20.0], [-3.88, -1.8, 20.49], [-5.43, -0.11, 21.35], [-10.09, 2.45, 22.68], [-11.65, 0.77, 23.55], [-3.89, -0.91, 24.06], [-11.65, 1.84, 25.72], [-3.86, -1.79, 26.08], [-11.67, 0.96, 27.78], [-3.56, -0.75, 28.31], [-5.5, -2.22, 28.93], [-7.0, 2.45, 7.44], [-8.55, 0.88, 8.34], [-7.0, 4.25, 8.65], [-8.54, 1.86, 10.33], [-6.99, 3.37, 10.7], [-8.54, 0.92, 12.33], [-6.99, 4.36, 12.82], [-8.54, 2.68, 13.68], [-6.99, 0.11, 15.01], [-8.54, 1.8, 15.88], [-6.99, 3.48, 16.37], [-8.54, 0.75, 17.99], [-6.99, 4.38, 18.37], [-8.54, 1.64, 20.0], [-6.99, 3.33, 20.49], [-2.33, -0.11, 21.35], [-6.99, 2.45, 22.68], [-8.54, 0.77, 23.55], [-6.97, 4.2, 24.02], [-8.56, 1.82, 25.59], [-6.95, 3.24, 25.99], [-8.63, 0.91, 27.55], [-6.86, 4.26, 28.01], [-8.37, 2.58, 28.89], [-3.89, 2.45, 7.44], [-5.44, 0.88, 8.34], [-13.21, -0.88, 8.65], [-5.44, 1.86, 10.33], [-13.2, -1.76, 10.7], [-5.43, 0.92, 12.33], [-13.2, -0.77, 12.82], [-5.43, 2.68, 13.68], [-3.88, 0.11, 15.01], [-5.43, 1.8, 15.88], [-13.2, -1.64, 16.37], [-5.43, 0.75, 17.99], [-13.2, -0.75, 18.37], [-5.43, 1.64, 20.0], [-13.2, -1.8, 20.49], [-14.75, -0.11, 21.35], [-3.88, 2.45, 22.68], [-5.43, 0.77, 23.55], [-13.2, -0.93, 24.05], [-5.4, 1.7, 25.67], [-13.2, -1.85, 26.06], [-5.44, 0.69, 27.67], [-13.17, -0.84, 28.15], [-5.45, 2.56, 28.83], [-10.11, -2.68, 7.44], [-2.34, 0.88, 8.34], [-10.1, -0.88, 8.65], [-2.33, 1.86, 10.33], [-10.1, -1.76, 10.7], [-2.33, 0.92, 12.33], [-10.09, -0.77, 12.82], [-11.65, -2.45, 13.68], [-0.78, 0.11, 15.01], [-2.33, 1.8, 15.88], [-10.09, -1.64, 16.37], [-2.33, 0.75, 17.99], [-10.09, -0.75, 18.37], [-2.33, 1.64, 20.0], [-10.09, -1.8, 20.49], [-11.65, -0.11, 21.35], [-10.09, -2.68, 22.68], [-2.33, 0.77, 23.55], [-10.09, -0.91, 24.04], [-2.31, 1.82, 25.61], [-10.09, -1.78, 26.06], [-2.15, 0.89, 27.56], [-10.15, -0.78, 28.09], [-11.53, -2.48, 28.86], [-7.0, -2.68, 7.44], [-8.55, -4.25, 8.34], [-7.0, -0.88, 8.65], [-8.54, -3.27, 10.33], [-6.99, -1.76, 10.7], [-8.54, -4.21, 12.33], [-6.99, -0.77, 12.82], [-8.54, -2.45, 13.68], [-13.2, 0.11, 15.01], [-8.54, -3.33, 15.88], [-6.99, -1.64, 16.37], [-8.54, -4.38, 17.99], [-6.99, -0.75, 18.37], [-8.54, -3.48, 20.0], [-6.99, -1.8, 20.49], [-8.54, -0.11, 21.35], [-6.99, -2.68, 22.68], [-8.54, -4.36, 23.55], [-6.99, -0.91, 24.06], [-8.54, -3.32, 25.72], [-7.02, -1.78, 26.1], [-8.49, -4.25, 27.79], [-7.28, -0.79, 28.19], [-8.61, -2.44, 29.09], [-12.09, -1.68, 43.09], [-10.51, 0.27, 42.56], [-9.77, -2.02, 42.26], [-8.16, -0.04, 42.02], [-1.99, 1.21, 42.39], [-3.45, -0.61, 41.8], [-5.8, -0.31, 41.42], [-4.15, 1.73, 41.2], [-11.92, -1.47, 40.72], [-9.15, -1.25, 40.07], [-4.38, -1.77, 39.79], [-2.66, 0.37, 39.61], [-5.09, 0.57, 38.93], [-3.5, 2.53, 38.73], [-6.6, -1.3, 38.81], [-11.19, -0.59, 38.56], [-13.59, -0.35, 37.98], [-11.92, 1.71, 37.66], [-7.19, 1.19, 37.45], [-4.44, 1.35, 36.7], [-12.13, -1.74, 36.48], [-10.46, 0.32, 36.16], [-12.84, 0.59, 35.47], [-8.14, 0.0, 35.37], [-5.01, 3.86, 35.32], [-6.53, 1.99, 35.25], [-5.84, -0.34, 34.58], [-4.16, 1.74, 34.31], [-11.77, -1.33, 34.07], [-12.17, 1.32, 33.25], [-4.4, -1.79, 33.11], [-2.67, 0.37, 32.79], [-5.09, 0.56, 32.2], [-3.45, 2.66, 32.15], [-6.61, -1.28, 31.9], [-11.15, -0.58, 31.84], [-13.51, -0.38, 30.8], [-11.88, 1.73, 30.9], [-7.09, 1.11, 30.46], [-3.96, 1.27, 30.17], [-8.98, -4.24, 43.09], [-7.4, -2.29, 42.56], [-12.88, 0.54, 42.26], [-5.06, -2.6, 42.02], [-5.1, 3.78, 42.39], [-6.56, 1.95, 41.8], [-8.9, 2.25, 41.42], [-7.26, 4.29, 41.2], [-8.82, -4.03, 40.72], [-12.26, 1.31, 40.07], [-7.49, 0.8, 39.79], [-5.77, 2.93, 39.61], [-8.19, 3.14, 38.93], [-0.4, -0.03, 38.73], [-9.7, 1.27, 38.81], [-8.09, -3.15, 38.56], [-10.48, -2.91, 37.98], [-8.82, -0.85, 37.66], [-4.08, -1.38, 37.45], [-7.54, 3.92, 36.7], [-9.02, -4.3, 36.48], [-7.36, -2.24, 36.16], [-9.72, -1.98, 35.47], [-5.03, -2.57, 35.38], [-1.91, 1.29, 35.34], [-3.42, -0.6, 35.23], [-8.92, 2.21, 34.58], [-7.23, 4.32, 34.29], [-8.68, -3.85, 34.03], [-9.07, -1.15, 33.23], [-7.44, 0.89, 33.02], [-5.78, 2.92, 32.68], [-8.18, 3.19, 32.2], [-0.26, 0.06, 32.08], [-9.64, 1.26, 31.86], [-8.1, -3.18, 31.66], [-10.53, -2.85, 31.13], [-8.79, -0.79, 30.73], [-4.05, -1.36, 30.75], [-1.61, -0.35, 30.21]], "largest_force_eV_per_A": 0.051}, "notes_on_the_results": {"warnings": ["Alone, the slab of CuAl has rearranged, moving an atom of Al by 1.7 Å. Its bare levels are that slab's, and the work is measured against it."]}, "run_times": ["structure search with the learned potential PET-MAD and D3 (200 atoms): 595 s on 16 vCPUs (AMD EPYC).", "r²SCAN+rVV10 potentials and edges of a bulk crystal in our DFT code (16 atoms): 4 s on 16 vCPUs (AMD EPYC).", "HSE06 band edges of a bulk crystal in our DFT code (16 atoms): 11 s on 16 vCPUs (AMD EPYC).", "r²SCAN+rVV10 relaxation of a slab in our DFT code, 7 runs (80 to 200 atoms): 70 to 626 s each on 16 vCPUs (AMD EPYC, Intel Xeon).", "r²SCAN+rVV10 single point of a slab in our DFT code, 3 runs (200 atoms): 249 to 655 s each on 60 vCPUs (AMD EPYC, Intel Xeon).", "r²SCAN+rVV10 single point of a slab in our DFT code, 4 runs (80 to 120 atoms): 83 to 320 s each on 16 vCPUs (AMD EPYC, Intel Xeon)."]}